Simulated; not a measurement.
{"formula": "Sc2RhSi", "space_group": "Amm2", "property": "Bader charges", "method": {"name": "r²SCAN, with Bader's analysis of the density", "program": "our DFT code", "known_error": "In our tests on over 100 crystals, our DFT code's and VASP's mean charges of an element differed by 0.01 e in the median, and by about 0.3 e at most, in perchlorates, where our DFT code's match a calculation with all the electrons."}, "notes": ["A Bader charge is not an oxidation state: in a salt it's usually smaller, and in an alloy it also counts how the atoms share the space.", "Our own script averages the atoms' charges, and gives any maximum of the density on a bond between two like atoms of a non-metal or metalloid to those atoms.", "Electrons between the atoms, as in an electride, count as an atom's unless the density has a maximum there."], "caution": "The crystal's structure or ground state is in some doubt; see the notes after the results.", "structure": {"cell": {"a": 4.184, "b": 3.381, "c": 10.178}, "sites": [["Sc", "2a", 0, 0, 0], ["Sc", "2b", 0.5, 0, 0.2924], ["Rh", "2a", 0, 0, 0.7206], ["Si", "2b", 0.5, 0, 0.5735]], "relaxed_in": "r²SCAN", "starting_structure": "a guess, made by putting other elements into a known structure and scaling its cell"}, "values": {"mean_charges_e": {"Sc": 1.54, "Rh": -1.77, "Si": -1.32}, "mean_basin_volumes_Å3": {"Sc": 11.3, "Rh": 25.9, "Si": 23.5}}, "ground_state": {"method": "r²SCAN", "program": "our DFT code", "energy_above_hull_meV_per_atom": 118, "magnetic_order": "none"}, "notes_on_the_results": {"notes": ["The remaining notes are on the crystal's structure and ground state.", "The crystal's relaxation moved far from the starting structure."]}, "run_times": {"this_property": ["Our DFT code, r²SCAN single point with Bader charges (4 atoms, 3,000 k-points): 24 s on 4 vCPUs (AMD EPYC)."]}}